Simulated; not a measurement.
{"material": "amorphous Si₇₈Al₁₁Ta₁₁ oxide", "family": "silicate, aluminate and oxynitride glasses", "design": {"Al": 11, "Mg": 0, "Sr": 0, "La": 0, "Y": 0, "Sc": 0, "Ta": 11, "Ti": 0, "nitrogen": 0}, "nominal_atomic_percent": {"Si": 26.0, "Al": 3.67, "Ta": 3.67, "O": 66.67}, "method": "One small cell of this glass, which a learned potential quenched from the melt. r²SCAN in the DFT code relaxed the atoms without spin, in a cell whose volume the potential had set, and HSE06 was run on the result. A gap lies between a cell's highest filled and lowest empty levels at Γ, so tail and defect states count. The formation energy is from the elements' crystals and O₂ and N₂ molecules, with no correction. The quench is many orders of magnitude faster than any real melt's, and the glass has no hydrogen or pores, so a deposited film may be denser or lighter. This composition may crystallise or unmix when it is really melted.", "check_against_measurements": "None of these values has been checked against measurements.", "atoms_in_the_cell": {"Al": 3, "O": 54, "Si": 21, "Ta": 3}, "shows_crystalline_order": false, "formation_energy_ev_per_atom": -2.914, "r2scan_gap_ev": 4.319, "hse06_gap_ev": 5.511, "relaxation": {"converged": true, "steps": 7, "energy_change_ev": -0.113, "largest_force_left_ev_per_angstrom": 0.031}, "structure_from_the_learned_potential": {"cubic_cell_side_angstrom": 10.772, "positions_angstrom": {"Al": [[4.835, 10.466, 7.728], [9.178, 5.814, 8.13], [2.249, 9.489, 8.843]], "O": [[7.871, 5.921, 2.772], [3.127, 6.501, 2.438], [5.57, 5.967, 1.4], [3.646, 4.015, 6.828], [8.914, 2.842, 9.659], [3.505, 10.72, 1.972], [8.695, 0.23, 10.182], [9.561, 5.397, 9.737], [7.589, 4.589, 0.463], [2.427, 7.247, 6.605], [4.401, 8.342, 0.911], [8.925, 7.992, 4.16], [1.146, 4.631, 2.566], [10.571, 6.563, 6.99], [3.588, 6.6, 8.986], [1.506, 2.429, 1.303], [7.01, 1.063, 5.597], [7.713, 6.68, 7.814], [2.685, 1.804, 9.927], [9.41, 4.448, 7.023], [5.66, 10.473, 3.812], [8.657, 9.759, 6.124], [5.146, 7.036, 6.822], [4.491, 2.245, 1.206], [10.485, 2.243, 3.152], [1.869, 4.784, 8.598], [4.952, 2.095, 4.017], [6.649, 10.149, 1.153], [9.978, 3.795, 1.076], [1.537, 2.535, 7.468], [4.369, 4.163, 9.365], [1.163, 4.592, 5.934], [4.71, 0.192, 9.486], [0.169, 1.221, 9.266], [0.472, 0.092, 1.805], [6.281, 3.756, 2.573], [2.67, 5.076, 0.375], [6.668, 1.681, 0.036], [2.285, 0.176, 7.935], [6.128, 4.712, 7.212], [8.707, 1.065, 7.69], [0.95, 8.507, 8.288], [7.182, 6.263, 5.277], [3.828, 8.953, 8.058], [0.28, 8.694, 5.616], [6.552, 10.195, 7.636], [2.022, 9.98, 10.486], [4.507, 0.432, 6.153], [5.234, 8.0, 3.157], [3.639, 4.018, 2.787], [9.726, 5.558, 4.608], [9.905, 10.475, 3.972], [5.451, 2.37, 8.211], [8.632, 0.881, 1.915]], "Si": [[4.855, 2.977, 2.654], [9.311, 1.354, 9.156], [10.412, 5.153, 6.005], [9.03, 4.162, 10.603], [4.947, 3.83, 7.799], [0.889, 7.829, 6.854], [6.866, 5.069, 1.819], [2.049, 4.01, 7.162], [7.698, 0.137, 6.784], [8.396, 6.449, 4.21], [2.626, 5.018, 2.028], [4.56, 7.102, 1.963], [10.036, 0.715, 2.727], [0.357, 3.293, 2.063], [7.68, 0.546, 0.635], [3.075, 5.198, 9.608], [1.663, 1.454, 8.639], [9.629, 9.229, 4.971], [6.573, 6.231, 6.786], [3.768, 7.396, 7.562], [5.501, 0.857, 4.963]], "Ta": [[5.135, 9.682, 2.184], [2.077, 0.612, 0.916], [4.921, 1.892, 10.066]]}}, "structure_relaxed_by_dft": {"cubic_cell_side_angstrom": 10.772, "positions_angstrom": {"Al": [[4.849, 10.477, 7.708], [9.158, 5.839, 8.159], [2.231, 9.521, 8.831]], "O": [[7.859, 5.88, 2.813], [3.179, 6.49, 2.458], [5.597, 5.943, 1.413], [3.619, 4.059, 6.844], [8.926, 2.866, 9.641], [3.417, 10.625, 2.032], [8.694, 0.257, 10.163], [9.589, 5.431, 9.751], [7.654, 4.582, 0.492], [2.42, 7.251, 6.627], [4.403, 8.31, 0.887], [8.879, 7.984, 4.187], [1.172, 4.634, 2.584], [10.557, 6.584, 7.014], [3.614, 6.606, 8.993], [1.598, 2.412, 1.4], [7.014, 1.032, 5.571], [7.69, 6.69, 7.846], [2.676, 1.807, 9.955], [9.376, 4.472, 7.057], [5.647, 10.482, 3.745], [8.674, 9.768, 6.128], [5.149, 7.055, 6.829], [4.499, 2.124, 1.239], [10.462, 2.248, 3.127], [1.859, 4.813, 8.623], [4.956, 2.094, 4.038], [6.619, 10.169, 1.068], [10.079, 3.77, 1.021], [1.536, 2.559, 7.494], [4.362, 4.156, 9.38], [1.124, 4.604, 5.968], [4.729, 0.201, 9.503], [0.169, 1.219, 9.252], [0.421, 0.114, 1.748], [6.294, 3.692, 2.521], [2.691, 5.083, 0.389], [6.673, 1.728, 10.755], [2.316, 0.212, 7.934], [6.119, 4.702, 7.246], [8.715, 1.093, 7.667], [0.926, 8.556, 8.266], [7.175, 6.235, 5.308], [3.817, 8.967, 8.059], [0.273, 8.686, 5.595], [6.567, 10.221, 7.648], [2.03, 9.987, 10.481], [4.521, 0.386, 6.117], [5.29, 8.021, 3.109], [3.675, 3.997, 2.752], [9.719, 5.564, 4.638], [9.877, 10.455, 3.921], [5.344, 2.33, 8.184], [8.587, 0.894, 1.897]], "Si": [[4.868, 2.924, 2.648], [9.313, 1.375, 9.135], [10.38, 5.168, 6.046], [9.083, 4.173, 10.598], [4.914, 3.832, 7.8], [0.879, 7.843, 6.85], [6.883, 5.033, 1.828], [2.023, 4.037, 7.19], [7.713, 0.146, 6.777], [8.38, 6.437, 4.239], [2.654, 5.016, 2.043], [4.597, 7.096, 1.948], [9.998, 0.728, 2.701], [0.413, 3.279, 2.066], [7.663, 0.563, 0.596], [3.08, 5.207, 9.62], [1.666, 1.466, 8.659], [9.62, 9.226, 4.953], [6.564, 6.223, 6.811], [3.768, 7.408, 7.57], [5.512, 0.825, 4.934]], "Ta": [[5.118, 9.686, 2.126], [2.067, 0.586, 0.945], [4.905, 1.897, 10.069]]}}, "run_times": ["a learned potential's quench at 7 K/ps in LAMMPS, 4 melts to a run, 4 runs (399 to 402 atoms): 3,677 to 4,582 s each on 4 vCPUs (AMD EPYC).", "a learned potential's quench of 6 small cells in LAMMPS (81 atoms): 271 s on 4 vCPUs (AMD EPYC).", "r²SCAN relaxation, 6 runs (81 atoms): 36 to 46 s each on 16 vCPUs (AMD EPYC).", "r²SCAN single point, 6 runs (81 atoms): 7 to 12 s each on 16 vCPUs (AMD EPYC).", "HSE06 single point, 6 runs (81 atoms): 13 to 24 s each on 16 vCPUs (AMD EPYC, Intel Xeon)."]}